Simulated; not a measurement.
{"material": "P6₃/mmc PdTe(0001) on R-3m B₆As(0001)", "family": "metals on semiconductors and insulators", "design": {"substrate": "B6As", "film": "PdTe", "fit": 1}, "method": "One abrupt interface between two stoichiometric slabs in vacuum, at 0 K, with the film strained to the substrate. Indices are on the axes of each space group's standard setting. Each crystal was relaxed beforehand in r²SCAN+rVV10 in VASP. The learned potential PET-MAD ranked its faces and endings, and with D3 chose the arrangement, and but for magnetic metals and some other magnets set the film's thinning and inner displacements and each slab's far face, which DFT holds as they are. r²SCAN+rVV10 in our DFT code (PAW, 480 eV, dipole correction) relaxed up to 6 Å on each side of the interface, and the same atoms of each slab alone, for up to three pairs of endings. The values are those of the pair with the highest work of separation less the cost of its two cuts, which is the potential's less what the bare slabs gain in DFT. Band edges are those of the unstrained bulk crystals in HSE06, plus any spin–orbit shift from r²SCAN in VASP, lined up by the atoms' potentials in each slab's middle, and followed to the interface along any field there.", "check_against_measurements": {"summary": "The barriers were compared with published measurements on 249 pairs, whatever face was measured and with a pair's two barriers related by its measured gap, and were 0.45 eV off for electrons and 0.53 for holes (root mean square), with the largest misses on wide gaps. Their differences between two substrates under one metal beat predicting none, though for electrons only narrowly without the gaps of over 5 eV, but those between two metals on one substrate didn't: they were 0.44 eV off against 0.38, though 70% of those measured at 0.2 eV or more had the right sign. The works were compared with those of 62 pairs, mostly from liquid drops on ceramics or glass and then raised by 28% (the median by which the solid metals' calculated surface energies exceed their liquids' measured surface tensions), and were 0.76 J/m² too high on average, most of all on nitrides, SiC and diamond, and their differences were worse than predicting none (1.04 against 0.54 J/m²). The dipole is unchecked. Where two metals' barriers were calculated to differ by 0.65 eV or more, the measured difference was typically a third of that, so a ranking of metals is the calculation's, and may not hold in real contacts. The 25 electron barriers that were calculated at 0.6 eV or less, with 1.5 eV or more for holes, were 0.5 eV too low on average. About a fifth of the library was added after this comparison: most of its magnets, ordered alloys and semimetals, every crystal of over 24 atoms, and those with Pr, Nd or a noble gas. Eleven electron barriers with those metals, seven of them Cr's, were then 0.77 eV off, or 0.43 without Cr on BN, which was 2.2 eV too low. Three more were stopped unfinished.", "properties": {"electron barrier": {"bar": "missed, with an error in a change of substrate of 0.63 eV, against a bar of 0.40 and 1.31 for predicting no change", "least_change_taken_as_resolved": "0.65 eV"}, "hole barrier": {"bar": "missed, with an error in a change of substrate of 0.80 eV, against a bar of 0.40 and 1.71 for predicting no change", "least_change_taken_as_resolved": "0.8 eV"}}, "failed": {"a barrier's change between two metals on one substrate": "an error of 0.44 eV, against a bar of 0.40 and 0.38 for predicting no change", "work of separation": "an error in a change of 1.04 J/m², against a bar of 0.45 and 0.54 for predicting no change"}}, "known_limit": "Against measurements of liquid metals on crystals with a gap, this method's works of separation did worse than predicting no change. They are those of ideal, clean faces, and can be many times the measured ones, above all on diamond, SiC and nitrides.", "warnings": ["Nothing tests how far the two crystals would react in time, or whether this interface could be grown. Other faces, endings or oxygen contents can give very different values."], "caution": "Some of these results are doubtful; see the notes after them.", "substrate": {"formula": "B6As", "space_group": "R-3m", "lattice_lengths_A": [6.13, 6.13, 11.879], "face": "(0001)", "cells_in_the_ending": 1, "outer_planes_before_relaxing": "B₃, As at 0.6 Å, B₃ at 1.1 Å, B₃ at 1.7 Å", "on_the_relaxed_bare_face": "each element's outermost atom lies at a depth of 0.0 Å for B and 0.1 Å for As", "hse06_gap_eV": 3.39, "r2scan_rvv10_gap_without_spin_orbit_coupling_eV": 2.84, "spin_orbit_coupling_included": true, "bare_ionisation_energy_eV": 6.98, "bare_electron_affinity_eV": 3.59}, "film": {"formula": "PdTe", "space_group": "P6_3/mmc", "lattice_lengths_A": [4.17, 4.17, 5.708], "face": "(0001)", "cells_in_the_ending": 1, "outer_planes_before_relaxing": "Pd, Te at 1.4 Å, Pd at 2.9 Å", "on_the_relaxed_bare_face": "each element's outermost atom lies at a depth of 0.0 Å for Te and 0.9 Å for Pd", "note": "The lattice lengths are the unstrained crystal's, and the bare levels the strained film's.", "bare_work_function_eV": 4.73}, "fit": "7 cells of PdTe(0001) on 3 of B₆As(0001), with [5-4-10] along [1-100], in 97.6 Å² and 280 atoms; the film is strained by −3.8% and −3.8% in the plane and +6.1% along its normal", "values": {"electron_barrier_eV": 1.59, "hole_barrier_eV": 1.8, "work_of_separation_J_per_m2": 2.02, "shortest_distance_across_A": 2.07, "interface_dipole_eV": -0.44}, "standard_errors": {}, "definitions": {"electron_barrier_eV": "The substrate's conduction edge less the Fermi level.", "hole_barrier_eV": "The Fermi level less the substrate's valence edge.", "work_of_separation_J_per_m2": "The energy to part the interface into two relaxed slabs, with the film still strained.", "shortest_distance_across_A": "The shortest distance between an atom of the substrate and one of the film.", "interface_dipole_eV": "How far joining raises the film's levels against the substrate's, from where a common vacuum level puts them."}, "search": ["the learned potential PET-MAD, with D3's dispersion, relaxed 32 placings of 2 pairs of endings, and has a work of separation of 2.38 J/m² for this one", "B₆As ends, before relaxing and in one cell of its face, in B₃, As at 0.6 Å, B₃ at 1.1 Å, B₃ at 1.7 Å", "PdTe ends, before relaxing and in one cell of its face, in Pd, Te at 1.4 Å, Pd at 2.9 Å"], "other_endings": ["in the same DFT with PdTe ending in Te, Pd at 1.4 Å, Te at 2.9 Å, which ranks 0.53 J/m² behind: electron barrier 1.07 eV, hole barrier 2.32 eV, dipole +0.22 eV and work of separation 1.63 J/m², with a bare work function of 4.87 eV for PdTe and Te–B nearest across (its joined cell's furthest atom, of Te, moved 0.91 Å)"], "bonding": "shortest distance across 2.07 Å (Pd–B, the film's atom first); contacts within 1.17 times their covalent radii and 0.7 Å of both atoms' shortest: Pd–B 7.2 per nm² at 2.07–2.31 Å, Te–B 2.0 per nm² at 2.25–2.26 Å, Pd–As 2.0 per nm² at 2.46–2.66 Å", "structure": {"cell_A": [[0.0, 10.618, 0.0], [-9.195, -5.309, 0.0], [0.0, 0.0, 48.0]], "symbols": "B B B As B B B B B B As B B B B B B As B B B B B B As B B B B B B As B B B B B B As B B B B B B As B B B B B B As B B B B B B As B B B B B B As B B B B B B As B B B B B B As B B B B B B As B B B B B B As B B B B B B As B B B B B B As B B B B B B As B B B B B B As B B B B B B As B B B B B B As B B B B B B As B B B B B B As B B B B B B As B B B B B B As B B B B B B As B B B B B B As B B B B B B As B B B B B B As B B B B B B As B B B B B B As B B B Te Pd Te Pd Te Pd Te Pd Te Pd Te Pd Te Pd Te Pd Te Pd Te Pd Te Pd Te Pd Te Pd Te Pd Te Pd Te Pd Te Pd Te Pd Te Pd Te Pd Te Pd Te Pd Te Pd Te Pd Te Pd Te Pd Te Pd Te Pd Te Pd Te Pd Te Pd Te Pd Te Pd Te Pd Te Pd", "substrate_atoms": 210, "positions_from_the_learned_potential_A": [[-6.13, 0.93, 7.33], [-3.87, 4.85, 7.33], [-8.39, 4.85, 7.32], [-3.07, 1.77, 7.36], [-3.06, 3.6, 8.21], [-4.65, 0.86, 8.22], [-1.48, 0.85, 8.22], [-6.13, 1.64, 8.87], [-4.48, 4.49, 8.87], [-7.78, 4.49, 8.87], [-6.13, 3.54, 9.36], [-3.06, 4.2, 9.93], [-5.17, 0.55, 9.93], [-0.96, 0.55, 9.93], [-3.07, 2.87, 11.08], [-4.02, 1.22, 11.08], [-2.11, 1.22, 11.08], [-6.13, 3.54, 11.75], [-3.06, 0.17, 12.16], [-1.68, 2.57, 12.16], [-4.45, 2.57, 12.16], [-3.06, 3.37, 12.82], [-4.45, 0.97, 12.82], [-1.68, 0.97, 12.82], [-6.13, 0.0, 13.27], [-3.06, 0.67, 13.9], [-2.12, 2.32, 13.9], [-4.01, 2.32, 13.9], [-6.13, 4.64, 15.04], [-7.08, 2.99, 15.04], [-5.18, 2.99, 15.04], [-6.13, 0.0, 15.66], [-6.13, 1.94, 16.11], [-4.75, 4.34, 16.11], [-7.51, 4.34, 16.11], [-6.13, 5.14, 16.78], [-7.51, 2.74, 16.78], [-4.75, 2.74, 16.78], [-3.06, 1.77, 17.23], [-6.13, 2.44, 17.86], [-5.18, 4.09, 17.86], [-7.08, 4.09, 17.86], [-6.13, 1.1, 19.0], [-4.01, 4.76, 19.0], [-8.25, 4.76, 19.0], [-3.06, 1.77, 19.62], [-3.06, 3.71, 20.07], [-4.75, 0.8, 20.07], [-1.38, 0.8, 20.07], [-6.13, 1.6, 20.74], [-4.45, 4.51, 20.74], [-7.81, 4.51, 20.74], [-6.13, 3.54, 21.16], [-3.06, 4.2, 21.81], [-5.18, 0.55, 21.82], [-0.95, 0.55, 21.82], [-3.05, 2.86, 22.95], [-4.01, 1.22, 22.99], [-2.11, 1.21, 22.98], [-6.15, 3.53, 23.54], [-3.08, 0.17, 24.09], [-1.65, 2.58, 24.03], [-4.46, 2.6, 24.0], [-3.05, 3.44, 24.65], [-4.5, 1.01, 24.73], [-1.65, 0.98, 24.71], [-6.15, -0.0, 25.28], [-3.09, 0.86, 25.71], [-2.21, 2.32, 25.68], [-3.97, 2.39, 25.68], [-0.0, 0.93, 7.33], [-6.93, -0.46, 7.33], [-2.26, 4.85, 7.32], [-6.13, 7.08, 7.36], [-6.13, -1.71, 8.21], [-7.72, -4.45, 8.22], [-4.54, 6.16, 8.22], [-0.0, 1.64, 8.87], [-7.54, -0.82, 8.87], [-1.65, 4.49, 8.87], [-9.19, -1.77, 9.36], [-6.13, -1.11, 9.93], [-8.24, 5.86, 9.93], [-4.02, 5.86, 9.93], [-6.13, -2.44, 11.08], [-7.08, 6.53, 11.08], [-5.18, 6.53, 11.08], [-9.19, -1.77, 11.75], [-6.13, 5.48, 12.16], [-4.75, 7.88, 12.16], [-7.51, -2.74, 12.16], [-6.13, -1.94, 12.82], [-7.51, 6.28, 12.82], [-4.75, 6.28, 12.82], [0.0, 0.0, 13.27], [-6.13, 5.98, 13.9], [-5.18, -2.99, 13.9], [-7.08, -2.99, 13.9], [0.0, 4.64, 15.04], [-0.95, 2.99, 15.04], [-8.25, -2.32, 15.04], [0.0, 0.0, 15.66], [0.0, 1.94, 16.11], [-7.81, -0.97, 16.11], [-1.38, 4.34, 16.11], [0.0, 5.14, 16.78], [-1.38, 2.74, 16.78], [-7.81, -2.57, 16.78], [-6.13, 7.08, 17.23], [0.0, 2.44, 17.86], [-8.25, -1.22, 17.86], [-0.95, 4.09, 17.86], [0.0, 1.1, 19.0], [-7.08, -0.55, 19.0], [-2.12, 4.76, 19.0], [-6.13, 7.08, 19.62], [-6.13, -1.6, 20.07], [-7.81, -4.51, 20.07], [-4.45, 6.11, 20.07], [0.0, 1.6, 20.74], [-7.51, -0.8, 20.74], [-1.68, 4.51, 20.74], [-0.0, 3.54, 21.15], [-6.12, -1.1, 21.81], [-8.24, -4.75, 21.8], [-4.02, 5.85, 21.81], [-6.11, -2.44, 22.96], [-7.07, -4.06, 22.92], [-5.19, 6.52, 22.95], [-0.0, 3.54, 23.53], [-6.17, 5.47, 24.0], [-4.73, 7.86, 24.06], [-7.52, -2.7, 24.01], [-6.1, -1.91, 24.69], [-7.57, -4.32, 24.59], [-4.77, 6.23, 24.68], [-9.16, 5.28, 25.26], [-6.22, 6.05, 25.65], [-5.26, 7.52, 25.73], [-7.02, -3.0, 25.68], [-3.07, 6.24, 7.33], [-0.8, -0.46, 7.33], [-5.32, -0.46, 7.32], [-0.0, 7.08, 7.36], [-9.19, 3.6, 8.21], [-1.59, 6.16, 8.22], [-7.61, 0.85, 8.22], [-3.07, 6.94, 8.87], [-1.41, 9.8, 8.87], [-4.71, -0.82, 8.87], [-3.06, -1.77, 9.36], [-9.19, 4.2, 9.93], [-2.11, 5.86, 9.93], [-7.09, 0.55, 9.93], [-0.0, 8.18, 11.08], [-0.95, 6.53, 11.08], [-8.24, 1.22, 11.08], [-3.06, 8.85, 11.75], [0.0, 5.48, 12.16], [-7.81, 2.57, 12.16], [-1.38, 7.88, 12.16], [0.0, 8.68, 12.82], [-1.38, 6.28, 12.82], [-7.81, 0.97, 12.82], [-3.06, 5.31, 13.27], [0.0, 5.98, 13.9], [-8.25, 2.32, 13.9], [-0.95, 7.63, 13.9], [-3.06, -0.67, 15.04], [-4.01, -2.32, 15.04], [-2.12, 8.3, 15.04], [-3.06, 5.31, 15.66], [-3.06, 7.25, 16.11], [-1.68, 9.65, 16.11], [-4.45, -0.97, 16.11], [-3.06, -0.17, 16.78], [-4.45, -2.57, 16.78], [-1.68, 8.05, 16.78], [-9.2, 1.77, 17.23], [-3.06, 7.75, 17.86], [-2.12, -1.22, 17.86], [-4.01, -1.22, 17.86], [-3.06, 6.41, 19.0], [-0.95, -0.55, 19.0], [-5.18, -0.55, 19.0], [-9.2, 1.77, 19.62], [0.0, 9.02, 20.07], [-1.68, 6.11, 20.07], [-7.51, 0.8, 20.07], [-3.06, 6.91, 20.74], [-1.38, -0.8, 20.74], [-4.75, -0.8, 20.74], [-3.07, -1.77, 21.19], [-9.19, 4.21, 21.81], [-2.12, 5.86, 21.8], [-7.09, 0.55, 21.81], [-9.18, 2.85, 22.93], [-0.96, 6.55, 22.91], [-8.27, 1.21, 22.94], [-3.07, -1.76, 23.59], [-0.05, 5.47, 23.98], [-7.8, 2.52, 24.03], [-1.38, 7.9, 23.99], [-9.17, 3.38, 24.65], [-1.45, 6.3, 24.61], [-7.83, 0.89, 24.66], [-3.08, 5.33, 25.28], [-0.11, 6.0, 25.66], [-8.35, 2.18, 25.69], [-0.89, 7.58, 25.65], [-5.35, 6.07, 40.68], [-7.54, -3.79, 39.31], [-7.1, 4.56, 37.82], [-7.54, -3.78, 36.31], [-5.36, 6.08, 34.78], [-7.55, -3.78, 33.27], [-7.15, 4.51, 31.72], [-7.63, -3.68, 30.12], [-5.45, 5.95, 28.87], [-7.44, 5.33, 27.24], [-1.41, 6.83, 40.68], [-3.6, 7.59, 39.31], [-3.16, 5.32, 37.82], [-3.6, 7.6, 36.31], [-1.42, 6.83, 34.78], [-3.61, 7.59, 33.27], [-3.15, 5.34, 31.86], [-3.52, 7.56, 30.26], [-1.38, 6.81, 28.71], [-3.88, 7.37, 27.31], [-2.72, 3.04, 40.68], [-4.91, 3.8, 39.31], [-4.48, 1.52, 37.82], [-4.91, 3.8, 36.31], [-2.73, 3.04, 34.78], [-4.92, 3.8, 33.27], [-4.55, 1.55, 31.75], [-4.95, 3.79, 30.35], [-2.86, 3.13, 28.81], [-4.85, 3.77, 27.02], [-6.67, 2.28, 40.68], [-8.85, 3.04, 39.31], [-8.42, 0.76, 37.82], [-8.85, 3.04, 36.31], [-6.67, 2.28, 34.78], [-8.86, 3.04, 33.27], [-8.36, 0.66, 31.55], [-8.85, 2.94, 30.27], [-7.1, 2.54, 27.53], [-1.68, 8.89, 27.03], [-7.98, -1.51, 40.68], [-0.97, 4.56, 39.31], [-0.54, 2.28, 37.82], [-0.97, 4.56, 36.31], [-7.98, -1.51, 34.78], [-0.98, 4.56, 33.27], [-0.49, 2.34, 31.73], [-1.03, 4.5, 30.24], [-8.07, -2.12, 27.51], [-1.05, 4.6, 27.02], [-0.1, 0.01, 40.68], [-2.29, 0.76, 39.31], [-1.85, 9.11, 37.82], [-2.29, 0.77, 36.31], [-0.1, 0.01, 34.78], [-2.29, 0.77, 33.27], [-1.88, 9.09, 31.84], [-2.35, 0.81, 30.43], [-0.24, -0.11, 29.05], [-2.44, 0.82, 27.65], [-4.04, -0.75, 40.68], [-6.23, 0.01, 39.31], [-5.79, -2.27, 37.82], [-6.23, 0.01, 36.31], [-4.04, -0.75, 34.78], [-6.23, 0.01, 33.27], [-5.83, -2.32, 31.71], [-6.13, -0.07, 30.33], [-4.19, -0.91, 28.54], [-6.49, -0.01, 27.67]], "relaxed_positions_A": [[-6.13, 0.93, 7.33], [-3.87, 4.85, 7.33], [-8.39, 4.85, 7.32], [-3.07, 1.77, 7.36], [-3.06, 3.6, 8.21], [-4.65, 0.86, 8.22], [-1.48, 0.85, 8.22], [-6.13, 1.64, 8.87], [-4.48, 4.49, 8.87], [-7.78, 4.49, 8.87], [-6.13, 3.54, 9.36], [-3.06, 4.2, 9.93], [-5.17, 0.55, 9.93], [-0.96, 0.55, 9.93], [-3.07, 2.87, 11.08], [-4.02, 1.22, 11.08], [-2.11, 1.22, 11.08], [-6.13, 3.54, 11.75], [-3.06, 0.17, 12.16], [-1.68, 2.57, 12.16], [-4.45, 2.57, 12.16], [-3.06, 3.37, 12.82], [-4.45, 0.97, 12.82], [-1.68, 0.97, 12.82], [-6.13, 0.0, 13.27], [-3.06, 0.67, 13.9], [-2.12, 2.32, 13.9], [-4.01, 2.32, 13.9], [-6.13, 4.64, 15.04], [-7.08, 2.99, 15.04], [-5.18, 2.99, 15.04], [-6.13, 0.0, 15.66], [-6.13, 1.94, 16.11], [-4.75, 4.34, 16.11], [-7.51, 4.34, 16.11], [-6.13, 5.14, 16.78], [-7.51, 2.74, 16.78], [-4.75, 2.74, 16.78], [-3.06, 1.77, 17.23], [-6.13, 2.44, 17.86], [-5.18, 4.09, 17.86], [-7.08, 4.09, 17.86], [-6.13, 1.1, 19.0], [-4.01, 4.76, 19.0], [-8.25, 4.76, 19.0], [-3.06, 1.77, 19.62], [-3.06, 3.71, 20.07], [-4.75, 0.8, 20.07], [-1.38, 0.8, 20.07], [-6.13, 1.6, 20.74], [-4.45, 4.51, 20.74], [-7.81, 4.51, 20.74], [-6.13, 3.54, 21.18], [-3.06, 4.21, 21.83], [-5.18, 0.55, 21.82], [-0.95, 0.55, 21.82], [-3.05, 2.88, 23.01], [-4.02, 1.22, 23.0], [-2.1, 1.21, 22.99], [-6.13, 3.53, 23.55], [-3.08, 0.14, 24.06], [-1.65, 2.57, 24.1], [-4.45, 2.6, 24.05], [-3.04, 3.42, 24.76], [-4.51, 0.97, 24.73], [-1.65, 0.93, 24.7], [-6.17, -0.02, 25.3], [-3.1, 0.77, 25.68], [-2.24, 2.2, 25.73], [-3.97, 2.31, 25.73], [-0.0, 0.93, 7.33], [-6.93, -0.46, 7.33], [-2.26, 4.85, 7.32], [-6.13, 7.08, 7.36], [-6.13, -1.71, 8.21], [-7.72, -4.45, 8.22], [-4.54, 6.16, 8.22], [-0.0, 1.64, 8.87], [-7.54, -0.82, 8.87], [-1.65, 4.49, 8.87], [-9.19, -1.77, 9.36], [-6.13, -1.11, 9.93], [-8.24, 5.86, 9.93], [-4.02, 5.86, 9.93], [-6.13, -2.44, 11.08], [-7.08, 6.53, 11.08], [-5.18, 6.53, 11.08], [-9.19, -1.77, 11.75], [-6.13, 5.48, 12.16], [-4.75, 7.88, 12.16], [-7.51, -2.74, 12.16], [-6.13, -1.94, 12.82], [-7.51, 6.28, 12.82], [-4.75, 6.28, 12.82], [0.0, 0.0, 13.27], [-6.13, 5.98, 13.9], [-5.18, -2.99, 13.9], [-7.08, -2.99, 13.9], [0.0, 4.64, 15.04], [-0.95, 2.99, 15.04], [-8.25, -2.32, 15.04], [0.0, 0.0, 15.66], [0.0, 1.94, 16.11], [-7.81, -0.97, 16.11], [-1.38, 4.34, 16.11], [0.0, 5.14, 16.78], [-1.38, 2.74, 16.78], [-7.81, -2.57, 16.78], [-6.13, 7.08, 17.23], [0.0, 2.44, 17.86], [-8.25, -1.22, 17.86], [-0.95, 4.09, 17.86], [0.0, 1.1, 19.0], [-7.08, -0.55, 19.0], [-2.12, 4.76, 19.0], [-6.13, 7.08, 19.62], [-6.13, -1.6, 20.07], [-7.81, -4.51, 20.07], [-4.45, 6.11, 20.07], [0.0, 1.6, 20.74], [-7.51, -0.8, 20.74], [-1.68, 4.51, 20.74], [-0.0, 3.54, 21.19], [-6.12, -1.09, 21.81], [-8.25, -4.76, 21.8], [-4.01, 5.85, 21.81], [-6.11, -2.44, 22.95], [-7.08, -4.07, 22.92], [-5.18, 6.52, 22.94], [-0.0, 3.55, 23.59], [-6.15, 5.47, 23.99], [-4.73, 7.85, 24.04], [-7.51, -2.71, 24.01], [-6.1, -1.92, 24.69], [-7.56, -4.34, 24.61], [-4.74, 6.22, 24.67], [-9.15, 5.28, 25.3], [-6.19, 6.05, 25.65], [-5.23, 7.53, 25.72], [-6.99, -3.03, 25.67], [-3.07, 6.24, 7.33], [-0.8, -0.46, 7.33], [-5.32, -0.46, 7.32], [-0.0, 7.08, 7.36], [-9.19, 3.6, 8.21], [-1.59, 6.16, 8.22], [-7.61, 0.85, 8.22], [-3.07, 6.94, 8.87], [-1.41, 9.8, 8.87], [-4.71, -0.82, 8.87], [-3.06, -1.77, 9.36], [-9.19, 4.2, 9.93], [-2.11, 5.86, 9.93], [-7.09, 0.55, 9.93], [-0.0, 8.18, 11.08], [-0.95, 6.53, 11.08], [-8.24, 1.22, 11.08], [-3.06, 8.85, 11.75], [0.0, 5.48, 12.16], [-7.81, 2.57, 12.16], [-1.38, 7.88, 12.16], [0.0, 8.68, 12.82], [-1.38, 6.28, 12.82], [-7.81, 0.97, 12.82], [-3.06, 5.31, 13.27], [0.0, 5.98, 13.9], [-8.25, 2.32, 13.9], [-0.95, 7.63, 13.9], [-3.06, -0.67, 15.04], [-4.01, -2.32, 15.04], [-2.12, 8.3, 15.04], [-3.06, 5.31, 15.66], [-3.06, 7.25, 16.11], [-1.68, 9.65, 16.11], [-4.45, -0.97, 16.11], [-3.06, -0.17, 16.78], [-4.45, -2.57, 16.78], [-1.68, 8.05, 16.78], [-9.2, 1.77, 17.23], [-3.06, 7.75, 17.86], [-2.12, -1.22, 17.86], [-4.01, -1.22, 17.86], [-3.06, 6.41, 19.0], [-0.95, -0.55, 19.0], [-5.18, -0.55, 19.0], [-9.2, 1.77, 19.62], [0.0, 9.02, 20.07], [-1.68, 6.11, 20.07], [-7.51, 0.8, 20.07], [-3.06, 6.91, 20.74], [-1.38, -0.8, 20.74], [-4.75, -0.8, 20.74], [-3.06, -1.77, 21.19], [-9.19, 4.21, 21.81], [-2.13, 5.85, 21.82], [-7.09, 0.54, 21.81], [-9.19, 2.85, 22.94], [-0.98, 6.52, 22.98], [-8.27, 1.2, 22.95], [-3.06, -1.78, 23.58], [-0.04, 5.47, 24.06], [-7.79, 2.54, 24.0], [-1.38, 7.89, 24.03], [-9.15, 3.4, 24.64], [-1.44, 6.28, 24.74], [-7.81, 0.92, 24.66], [-3.1, 5.34, 25.44], [-0.01, 6.07, 25.76], [-8.28, 2.26, 25.67], [-0.84, 7.64, 25.71], [-5.36, 6.14, 40.68], [-7.54, -3.72, 39.31], [-7.11, 4.62, 37.82], [-7.55, -3.71, 36.31], [-5.36, 6.14, 34.78], [-7.55, -3.72, 33.26], [-7.13, 4.59, 31.68], [-7.62, -3.68, 30.06], [-5.41, 6.0, 28.89], [-7.33, 5.25, 27.24], [-1.42, 6.9, 40.68], [-3.6, 7.66, 39.31], [-3.17, 5.38, 37.82], [-3.6, 7.66, 36.31], [-1.42, 6.9, 34.78], [-3.61, 7.66, 33.26], [-3.14, 5.4, 31.87], [-3.59, 7.67, 30.26], [-1.39, 7.08, 28.71], [-3.86, 7.49, 27.33], [-2.73, 3.11, 40.68], [-4.92, 3.86, 39.31], [-4.48, 1.59, 37.82], [-4.92, 3.87, 36.31], [-2.73, 3.11, 34.78], [-4.92, 3.87, 33.26], [-4.57, 1.59, 31.7], [-4.86, 3.86, 30.33], [-2.64, 3.27, 28.92], [-4.73, 3.73, 27.19], [-6.67, 2.35, 40.68], [-8.86, 3.11, 39.31], [-8.42, 0.83, 37.82], [-8.86, 3.11, 36.31], [-6.67, 2.35, 34.78], [-8.86, 3.11, 33.26], [-8.34, 0.81, 31.66], [-8.9, 3.06, 30.36], [-6.99, 2.56, 27.5], [-1.68, 9.05, 27.0], [-7.98, -1.44, 40.68], [-0.98, 4.62, 39.31], [-0.54, 2.35, 37.82], [-0.98, 4.63, 36.31], [-7.99, -1.44, 34.78], [-0.98, 4.63, 33.26], [-0.44, 2.41, 31.74], [-0.96, 4.67, 30.34], [-8.08, -2.34, 27.52], [-0.49, 4.96, 27.5], [-0.1, 0.07, 40.68], [-2.29, 0.83, 39.31], [-1.85, 9.17, 37.82], [-2.29, 0.84, 36.31], [-0.11, 0.08, 34.78], [-2.3, 0.83, 33.26], [-1.94, 9.19, 31.82], [-2.31, 0.91, 30.43], [-0.3, -0.07, 28.99], [-2.56, 0.99, 27.67], [-4.04, -0.68, 40.68], [-6.23, 0.07, 39.31], [-5.79, -2.2, 37.82], [-6.23, 0.08, 36.31], [-4.05, -0.68, 34.78], [-6.24, 0.08, 33.26], [-5.84, -2.27, 31.75], [-6.21, -0.06, 30.35], [-4.4, -0.78, 28.45], [-6.81, -0.06, 27.67]], "largest_force_eV_per_A": 0.068}, "notes_on_the_results": {"warnings": ["The joined cell has rearranged, moving an atom of Pd in PdTe by 2.1 Å, and another search could end elsewhere.", "Alone, the slab of PdTe has rearranged, moving an atom of Pd by 3.0 Å. Its bare levels are that slab's, and the work is measured against it."]}, "run_times": ["structure search with the learned potential PET-MAD and D3 (280 atoms): 833 s on 16 vCPUs (AMD EPYC).", "r²SCAN+rVV10 potentials and edges of a bulk crystal in our DFT code (14 atoms): 6 s on 16 vCPUs (AMD EPYC).", "HSE06 band edges of a bulk crystal in our DFT code (14 atoms): 7 s on 16 vCPUs (AMD EPYC).", "r²SCAN+rVV10 relaxation of a slab in our DFT code, 5 runs (70 to 280 atoms): 73 to 1,791 s each on 16 vCPUs (Intel Xeon).", "r²SCAN+rVV10 single point of a slab in our DFT code, 2 runs (280 atoms): 450 to 653 s each on 60 vCPUs (AMD EPYC).", "r²SCAN+rVV10 single point of a slab in our DFT code, 3 runs (70 to 210 atoms): 157 to 247 s each on 16 vCPUs (Intel Xeon)."]}